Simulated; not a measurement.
{"material": "amorphous Si₃₉Sc₂₉Al₂₆Y₆ oxide", "family": "silicate, aluminate and oxynitride glasses", "design": {"Al": 26, "Mg": 0, "Sr": 0, "La": 0, "Y": 6, "Sc": 29, "Ta": 0, "Ti": 0, "nitrogen": 0}, "nominal_atomic_percent": {"Si": 14.47, "Sc": 10.76, "Al": 9.65, "Y": 2.23, "O": 62.89}, "method": "One small cell of this glass, which a learned potential quenched from the melt. r²SCAN in the DFT code relaxed the atoms without spin, in a cell whose volume the potential had set, and HSE06 was run on the result. A gap lies between a cell's highest filled and lowest empty levels at Γ, so tail and defect states count. The formation energy is from the elements' crystals and O₂ and N₂ molecules, with no correction. The quench is many orders of magnitude faster than any real melt's, and the glass has no hydrogen or pores, so a deposited film may be denser or lighter. This composition may crystallise or unmix when it is really melted.", "check_against_measurements": "None of these values has been checked against measurements.", "atoms_in_the_cell": {"Al": 7, "O": 51, "Sc": 9, "Si": 12, "Y": 2}, "shows_crystalline_order": false, "formation_energy_ev_per_atom": -3.252, "r2scan_gap_ev": 4.345, "hse06_gap_ev": 5.668, "relaxation": {"converged": true, "steps": 11, "energy_change_ev": -0.111, "largest_force_left_ev_per_angstrom": 0.033}, "structure_from_the_learned_potential": {"cubic_cell_side_angstrom": 10.189, "positions_angstrom": {"Al": [[5.526, 2.787, 0.918], [1.582, 6.258, 6.548], [1.256, 3.392, 6.017], [5.097, 1.583, 6.912], [0.054, 4.294, 8.638], [4.081, 9.049, 5.236], [8.105, 1.607, 1.934]], "O": [[5.472, 2.028, 5.184], [1.2, 4.493, 10.013], [0.751, 7.114, 5.268], [0.647, 3.909, 2.4], [1.014, 8.984, 2.066], [8.039, 1.218, 6.375], [4.262, 9.963, 6.734], [3.509, 7.07, 0.186], [3.552, 9.925, 9.331], [7.024, 1.899, 0.544], [3.691, 2.478, 7.325], [4.757, 5.67, 3.579], [9.507, 0.838, 1.278], [5.117, 2.813, 2.63], [8.582, 3.743, 9.185], [0.858, 0.251, 5.795], [9.268, 5.619, 3.722], [0.083, 5.551, 7.396], [7.27, 0.715, 3.227], [4.098, 5.193, 8.712], [6.088, 4.423, 0.369], [8.608, 7.89, 2.13], [3.106, 4.622, 1.704], [6.699, 6.946, 4.956], [0.926, 1.084, 3.273], [8.697, 8.1, 7.391], [2.411, 7.06, 7.9], [1.039, 3.128, 7.755], [2.306, 4.802, 5.816], [9.024, 0.12, 8.511], [3.103, 10.158, 4.292], [4.437, 0.273, 1.584], [5.183, 5.01, 6.04], [4.021, 7.343, 5.493], [1.914, 0.867, 0.768], [5.913, 0.445, 8.285], [7.661, 8.468, 9.883], [6.244, 2.915, 7.628], [7.606, 4.261, 5.841], [1.128, 6.405, 1.733], [2.292, 2.343, 4.99], [8.416, 3.078, 2.985], [8.856, 8.558, 4.674], [4.053, 2.287, 10.163], [10.006, 3.403, 4.969], [0.096, 8.183, 9.555], [6.885, 5.405, 8.149], [8.143, 5.986, 0.271], [6.212, 7.278, 1.676], [4.914, 7.896, 8.34], [5.485, 9.254, 4.234]], "Sc": [[7.656, 1.569, 8.619], [7.589, 2.356, 4.895], [7.202, 8.526, 3.586], [5.184, 0.834, 3.333], [4.716, 5.87, 1.493], [9.251, 9.814, 6.29], [1.62, 7.896, 0.46], [2.997, 3.515, 8.708], [0.08, 7.474, 3.36]], "Si": [[3.496, 0.782, 0.409], [8.939, 8.722, 8.888], [7.649, 7.405, 0.926], [3.757, 6.763, 8.746], [0.749, 0.401, 1.835], [1.77, 0.837, 4.628], [5.198, 6.354, 5.001], [1.536, 4.848, 1.41], [9.657, 4.06, 3.512], [6.431, 4.386, 6.943], [4.715, 9.505, 8.257], [7.399, 4.834, 9.613]], "Y": [[8.766, 6.407, 5.896], [3.975, 3.706, 4.434]]}}, "structure_relaxed_by_dft": {"cubic_cell_side_angstrom": 10.189, "positions_angstrom": {"Al": [[5.513, 2.777, 0.935], [1.554, 6.248, 6.55], [1.234, 3.366, 5.986], [5.107, 1.609, 6.912], [0.042, 4.281, 8.614], [4.102, 9.072, 5.248], [8.119, 1.599, 1.917]], "O": [[5.538, 2.03, 5.193], [1.188, 4.488, 9.977], [0.735, 7.105, 5.256], [0.664, 3.878, 2.382], [1.019, 8.947, 2.024], [8.121, 1.263, 6.385], [4.22, 9.997, 6.75], [3.481, 7.046, 0.179], [3.557, 9.938, 9.351], [7.017, 1.89, 0.535], [3.703, 2.57, 7.19], [4.732, 5.652, 3.606], [9.522, 0.828, 1.267], [5.101, 2.819, 2.648], [8.57, 3.724, 9.186], [0.914, 0.259, 5.859], [9.296, 5.598, 3.714], [0.045, 5.547, 7.384], [7.287, 0.699, 3.204], [4.082, 5.188, 8.67], [6.095, 4.411, 0.386], [8.557, 7.886, 2.163], [3.092, 4.62, 1.628], [6.719, 6.96, 4.912], [0.852, 0.974, 3.32], [8.695, 8.128, 7.394], [2.381, 7.049, 7.909], [1.039, 3.117, 7.735], [2.272, 4.789, 5.817], [8.979, 0.132, 8.547], [3.111, 10.151, 4.279], [4.503, 0.307, 1.574], [5.216, 5.046, 6.05], [4.046, 7.364, 5.481], [1.95, 0.885, 0.834], [5.899, 0.462, 8.274], [7.641, 8.454, 9.898], [6.239, 2.931, 7.656], [7.628, 4.277, 5.89], [1.082, 6.369, 1.715], [2.27, 2.34, 4.932], [8.42, 3.07, 2.965], [8.894, 8.602, 4.698], [4.053, 2.29, 10.135], [9.972, 3.361, 4.941], [0.071, 8.192, 9.542], [6.897, 5.417, 8.175], [8.17, 5.977, 0.283], [6.162, 7.231, 1.597], [4.877, 7.909, 8.329], [5.539, 9.315, 4.318]], "Sc": [[7.647, 1.584, 8.638], [7.664, 2.414, 4.926], [7.258, 8.615, 3.638], [5.213, 0.849, 3.343], [4.692, 5.841, 1.515], [9.305, 9.839, 6.329], [1.582, 7.838, 0.43], [2.993, 3.502, 8.661], [0.076, 7.433, 3.343]], "Si": [[3.52, 0.79, 0.429], [8.902, 8.724, 8.899], [7.627, 7.385, 0.94], [3.732, 6.755, 8.745], [0.753, 0.367, 1.835], [1.775, 0.815, 4.639], [5.222, 6.378, 4.987], [1.518, 4.822, 1.367], [9.664, 4.04, 3.479], [6.438, 4.4, 6.975], [4.691, 9.517, 8.253], [7.404, 4.831, 9.636]], "Y": [[8.765, 6.431, 5.908], [3.988, 3.695, 4.542]]}}, "run_times": ["a learned potential's quench at 7 K/ps in LAMMPS, 4 melts to a run, 4 runs (399 to 401 atoms): 3,999 to 5,485 s each on 4 vCPUs (AMD EPYC).", "a learned potential's quench of 6 small cells in LAMMPS (81 atoms): 317 s on 4 vCPUs (AMD EPYC).", "r²SCAN relaxation, 6 runs (78 to 81 atoms): 30 to 82 s each on 16 vCPUs (AMD EPYC).", "r²SCAN single point, 6 runs (78 to 81 atoms): 7 to 24 s each on 16 vCPUs (AMD EPYC, Intel Xeon).", "HSE06 single point, 6 runs (78 to 81 atoms): 14 to 18 s each on 16 vCPUs (AMD EPYC)."]}